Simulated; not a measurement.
{"subject": "Diffusion of W along the Σ3 (112)[1-10] symmetric tilt boundary of Mo (bcc)", "series": ["Solutes and the host's own atoms diffusing along the Σ3 (112)[1-10] symmetric tilt boundary of Mo (bcc), in which the moving element changes", "Diffusion of W along grain boundaries of Mo (bcc), in which the boundary changes", "Diffusion of W along the Σ3 (112)[1-10] symmetric tilt boundary of metals, in which the host changes"], "method": "Plane-wave PAW r²SCAN, at a cutoff of 450 eV, with no spin–orbit coupling, zero-point energy, tunnelling or entropy. The periodic cell has 120 sites and one defect, 8.9 Å from its images. Its size is fixed, as are the atoms at its second boundary, 12.9 Å away. The perfect crystal's cell has 128 sites, and meshes that are about as dense. A learned potential proposed the defect's forms and the hops between them, some of several atoms at once, within about 4.5 Å of the boundary. An optimiser of ours then relaxed on r²SCAN's forces the forms that might be lowest, and the forms and saddles of the lowest routes, aiming at 0.03 eV/Å, on 6 k-points and with a Gaussian smearing of 0.25 eV. Those runs had no spin. It passed by those of the host's hops that the potential, corrected by the case's DFT results, put about 0.3 eV or more under their route's top. Hops in which atoms pass from site to site in a ring round the cell were left out. Each relaxed hop was traced from end to end, in steps that move no atom by more than about 1 Å, so a short one may have no points but its ends and its top. No frequencies were calculated. Each energy is a single point on 30 k-points, with a search for lower electronic states, extrapolated from a smearing of 0.15 eV. There the program solves a few k-points and interpolates to the rest, and the search's trials take a coarser mesh. The other methods are such single points on r²SCAN's deciding structures, on 30 k-points, scaled to their own volume of Mo: PBEsol (330 eV, lengths × 0.9932) and RPBE (330 eV, lengths × 1.008). Lengths, charges and moments are r²SCAN's. A route is a chain of hops that carries W on without end, at least partly along the named direction, and its migration barrier is its highest point over that defect's lowest form. A guest and its vacancy or extra atom travel together, within about half the cell's width, so routes on which they part are left out. Each activation energy counts from the lowest state in its own cell, so where the boundary binds the mover it can have a higher one than the crystal and still carry more. An activation energy adds the cost of forming that defect from the lowest state of W in the same cell, with the host's atoms taken from or given to the perfect crystal.", "known_errors": "In random cases without a gap, a second search, twice as hard and on another potential, changed the easiest direction's value by 0.03 eV on average (2% of the mean value), and by over 0.1 eV in 4 of 32, and the other direction's by 0.02 eV on average (1% of the mean value), and by over 0.1 eV in 3 of 32. In tests, mostly of metals' grain boundaries, a new search in a cell of about twice the area changed the easiest direction's value by 0.15 eV on average (8% of the mean value), and by over 0.1 eV in 7 of 12, and the other direction's by 0.13 eV on average (6% of the mean value), and by over 0.1 eV in 3 of 11. One ordered boundary or interface at 0 K isn't a real one, which is more disordered and has many routes.", "lab_check": "This sort missed its lab check, of activation energies in metals. Differences between guests in one metal were off by 0.41 eV, or 148% of their measured size. Differences between metals' self-diffusion were off by 0.50 eV, or 54% of their measured size. Most guests' measurements are of the triple product, which includes segregation, and were compared with the route's top over the guest in the perfect crystal. The median of three of our higher-energy boundaries stood for a polycrystal. Each was taken in its easiest direction, though a real polycrystal needs the harder ones too.", "clean_boundary": {"method": "r²SCAN", "crystal": "bcc", "sigma": 3, "disorientation_deg": 60.0, "energy_J_m2": 0.627, "excess_volume_A": 0.07, "work_of_separation_J_m2": 5.64, "roomiest_hole_radius_A": 1.95, "roomiest_hole_radius_in_the_bulk_A": 1.76, "repeat_in_coincidence_cells": 1, "found_by": "A search of 3,682 trials on interatomic potentials, ranked by the learned PET-MAD, varied the grains' slide, the boundary's number of atoms and its repeat, at the crystal's composition. r²SCAN relaxed the lowest candidates, and this is the lowest of those that ended soundly, or the simplest that ties with it."}, "in_the_perfect_crystal": [{"defect": "W on a site", "searched": {"PET-MAD": {"starts": 5, "forms": 1}, "r²SCAN": {"forms": 1}}, "forms": [{"form": "A", "W": {"neighbours_A": {"Mo": [2.73, 2.73, 2.73, 2.73, 2.73, 2.73, 2.73, 2.73, 3.15, 3.15, 3.15, 3.15, 3.15, 3.15]}, "next_atom_beyond_those_A": 4.46, "Voronoi_volume_A3": 15.7, "from_the_nearest_Mo_site_A": 0.0, "Bader_charge_e": -0.18}, "over_the_lowest_form_eV": {"r²SCAN": 0.0}}], "lowest_form_over_the_lowest_state_of_W_here_eV": {"r²SCAN": 0.0, "PBEsol": 0.0, "RPBE": 0.0}}, {"defect": "W in place of Mo, with one Mo vacancy", "searched": {"PET-MAD": {"starts": 25, "forms": 6, "paths": 16}, "r²SCAN": {"forms": 6, "paths": 1}}, "forms": [{"form": "A", "W": {"neighbours_A": {"Mo": [2.71, 2.71, 2.71, 2.71, 2.75, 2.75, 2.75, 2.75, 3.14, 3.14, 3.14, 3.14, 3.18]}, "next_atom_beyond_those_A": 4.41, "Voronoi_volume_A3": 15.9, "from_the_nearest_Mo_site_A": 0.03, "Bader_charge_e": -0.25}, "emptiest_Mo_site_before_it_was_emptied": {"neighbours_A": {"Mo": [2.73, 2.73, 2.73, 2.73, 2.73, 2.73, 2.73, 2.73, 3.15, 3.15, 3.15, 3.15, 3.15, 3.15]}, "next_atom_beyond_those_A": 4.46, "Voronoi_volume_A3": 15.6}, "nearest_atom_to_that_site_now_A": 2.71, "W_to_that_A": 3.12, "over_the_lowest_form_eV": {"r²SCAN": 0.0}}, {"form": "B", "W": {"neighbours_A": {"Mo": [2.7, 2.71, 2.71, 2.73, 2.73, 2.73, 2.73, 3.12, 3.13, 3.13, 3.16, 3.16, 3.16]}, "next_atom_beyond_those_A": 4.43, "Voronoi_volume_A3": 17.1, "from_the_nearest_Mo_site_A": 0.02, "Bader_charge_e": -0.12}, "emptiest_Mo_site_before_it_was_emptied": {"neighbours_A": {"Mo": [2.73, 2.73, 2.73, 2.73, 2.73, 2.73, 2.73, 2.73, 3.15, 3.15, 3.15, 3.15, 3.15, 3.15]}, "next_atom_beyond_those_A": 4.46, "Voronoi_volume_A3": 15.6}, "nearest_atom_to_that_site_now_A": 2.7, "W_to_that_A": 2.71, "over_the_lowest_form_eV": {"r²SCAN": 0.05}}], "lowest_form_over_the_lowest_state_of_W_here_eV": {"r²SCAN": 3.06, "PBEsol": 2.97, "RPBE": 2.76}, "main_hops": [{"hop": 1, "between_forms": ["B", "B"], "atoms_that_move_A": [["W", 2.69]], "W_at_the_top": {"neighbours_A": {"Mo": [2.67, 2.67, 2.67, 2.67, 2.67, 2.67]}, "next_atom_beyond_those_A": 3.37, "Voronoi_volume_A3": 19.4, "Bader_charge_e": -0.01}, "top_over_its_two_ends_eV": {"r²SCAN": [1.6, 1.6]}, "top_over_the_lowest_form_eV": {"r²SCAN": 1.65}}], "lowest_route_in_any_direction": {"hops_in_a_repeat": 5, "repeat_A": 2.74, "highest_hop": 1, "migration_barrier_eV": {"r²SCAN": 1.65, "PBEsol": 1.5, "RPBE": 1.45}}}, {"defect": "W as an interstitial, or on a site beside an interstitial Mo atom", "not_calculated": "The learned potential put this defect's forms, and any routes that it found, over 1 eV above another's."}], "at_the_boundary": [{"defect": "W on a site", "searched": {"PET-MAD": {"starts": 20, "forms": 4}, "r²SCAN": {"forms": 4}}, "forms": [{"form": "A", "W": {"height_A": 3.9, "neighbours_A": {"Mo": [2.7, 2.73, 2.73, 2.73, 2.73, 2.73, 2.73, 2.74, 3.12, 3.14, 3.14, 3.14, 3.15, 3.15]}, "next_atom_beyond_those_A": 4.44, "Voronoi_volume_A3": 15.6, "from_the_nearest_Mo_site_A": 0.0, "Bader_charge_e": -0.16}, "over_the_lowest_form_eV": {"r²SCAN": 0.0}}, {"form": "B", "W": {"height_A": 1.36, "neighbours_A": {"Mo": [2.7, 2.71, 2.71, 2.72, 2.73, 2.73, 2.77, 2.77, 3.13, 3.14, 3.14, 3.16, 3.17]}, "next_atom_beyond_those_A": 3.84, "Voronoi_volume_A3": 15.9, "from_the_nearest_Mo_site_A": 0.01, "Bader_charge_e": -0.18}, "over_the_lowest_form_eV": {"r²SCAN": 0.05}}], "lowest_form_over_the_lowest_state_of_W_here_eV": {"r²SCAN": 0.0, "PBEsol": 0.0, "RPBE": 0.0}}, {"defect": "W in place of Mo, with one Mo vacancy", "searched": {"PET-MAD": {"starts": 111, "forms": 90, "paths": 182}, "r²SCAN": {"forms": 27, "paths": 8, "further_tops_looked_at": 3}}, "forms": [{"form": "A", "W": {"height_A": 3.85, "neighbours_A": {"Mo": [2.66, 2.7, 2.71, 2.71, 2.75, 2.75, 2.76, 2.76, 3.13, 3.14, 3.14, 3.14, 3.18]}, "next_atom_beyond_those_A": 4.42, "Voronoi_volume_A3": 15.9, "from_the_nearest_Mo_site_A": 0.05, "Bader_charge_e": -0.22}, "emptiest_Mo_site_before_it_was_emptied": {"height_A": 1.36, "neighbours_A": {"Mo": [2.69, 2.71, 2.71, 2.72, 2.73, 2.73, 2.77, 2.77, 3.13, 3.14, 3.14, 3.17, 3.17]}, "next_atom_beyond_those_A": 3.85, "Voronoi_volume_A3": 15.9}, "nearest_atom_to_that_site_now_A": 2.57, "W_to_that_A": 3.07, "over_the_lowest_form_eV": {"r²SCAN": 0.0}}, {"form": "B", "W": {"height_A": 1.34, "neighbours_A": {"Mo": [2.7, 2.71, 2.71, 2.71, 2.74, 2.74, 2.76, 2.76, 3.1, 3.14, 3.15, 3.15, 3.16]}, "next_atom_beyond_those_A": 3.82, "Voronoi_volume_A3": 15.8, "from_the_nearest_Mo_site_A": 0.02, "Bader_charge_e": -0.22}, "emptiest_Mo_site_before_it_was_emptied": {"height_A": 1.36, "neighbours_A": {"Mo": [2.69, 2.71, 2.71, 2.72, 2.73, 2.73, 2.77, 2.77, 3.13, 3.14, 3.14, 3.17, 3.17]}, "next_atom_beyond_those_A": 3.85, "Voronoi_volume_A3": 15.9}, "nearest_atom_to_that_site_now_A": 2.57, "W_to_that_A": 3.83, "over_the_lowest_form_eV": {"r²SCAN": 0.05}}, {"form": "C", "W": {"height_A": 2.58, "neighbours_A": {"Mo": [2.7, 2.71, 2.71, 2.72, 2.72, 2.73, 2.75, 3.1, 3.12, 3.15, 3.15, 3.17, 3.17]}, "next_atom_beyond_those_A": 4.38, "Voronoi_volume_A3": 17.2, "from_the_nearest_Mo_site_A": 0.03, "Bader_charge_e": -0.12}, "emptiest_Mo_site_before_it_was_emptied": {"height_A": 1.36, "neighbours_A": {"Mo": [2.69, 2.71, 2.71, 2.72, 2.73, 2.73, 2.77, 2.77, 3.13, 3.14, 3.14, 3.17, 3.17]}, "next_atom_beyond_those_A": 3.85, "Voronoi_volume_A3": 15.9}, "nearest_atom_to_that_site_now_A": 2.57, "W_to_that_A": 2.68, "over_the_lowest_form_eV": {"r²SCAN": 0.07}}, {"form": "D", "W": {"height_A": 1.36, "neighbours_A": {"Mo": [2.67, 2.67, 2.7, 2.7, 2.75, 2.78, 2.79, 3.07, 3.12, 3.13, 3.17, 3.17]}, "next_atom_beyond_those_A": 3.7, "Voronoi_volume_A3": 17.4, "from_the_nearest_Mo_site_A": 0.06, "Bader_charge_e": -0.13}, "emptiest_Mo_site_before_it_was_emptied": {"height_A": 1.36, "neighbours_A": {"Mo": [2.69, 2.71, 2.71, 2.72, 2.73, 2.73, 2.77, 2.77, 3.13, 3.14, 3.14, 3.17, 3.17]}, "next_atom_beyond_those_A": 3.85, "Voronoi_volume_A3": 15.9}, "nearest_atom_to_that_site_now_A": 2.56, "W_to_that_A": 2.67, "over_the_lowest_form_eV": {"r²SCAN": 0.1}}, {"form": "E", "W": {"height_A": 1.22, "neighbours_A": {"Mo": [2.71, 2.71, 2.73, 2.74, 2.75, 2.75, 2.79, 3.12, 3.12, 3.19, 3.19, 3.19]}, "next_atom_beyond_those_A": 3.71, "Voronoi_volume_A3": 18.0, "from_the_nearest_Mo_site_A": 0.14, "Bader_charge_e": -0.13}, "emptiest_Mo_site_before_it_was_emptied": {"height_A": 1.36, "neighbours_A": {"Mo": [2.69, 2.71, 2.71, 2.72, 2.73, 2.73, 2.77, 2.77, 3.13, 3.14, 3.14, 3.17, 3.17]}, "next_atom_beyond_those_A": 3.85, "Voronoi_volume_A3": 15.9}, "nearest_atom_to_that_site_now_A": 2.57, "W_to_that_A": 2.57, "over_the_lowest_form_eV": {"r²SCAN": 0.1}}, {"form": "F", "W": {"height_A": 1.35, "neighbours_A": {"Mo": [2.66, 2.69, 2.72, 2.72, 2.74, 2.75, 2.75, 3.1, 3.11, 3.13, 3.18, 3.19]}, "next_atom_beyond_those_A": 3.73, "Voronoi_volume_A3": 17.5, "from_the_nearest_Mo_site_A": 0.03, "Bader_charge_e": -0.09}, "emptiest_Mo_site_before_it_was_emptied": {"height_A": 1.36, "neighbours_A": {"Mo": [2.69, 2.71, 2.71, 2.72, 2.73, 2.73, 2.77, 2.77, 3.13, 3.14, 3.14, 3.17, 3.17]}, "next_atom_beyond_those_A": 3.85, "Voronoi_volume_A3": 15.9}, "nearest_atom_to_that_site_now_A": 2.57, "W_to_that_A": 2.7, "over_the_lowest_form_eV": {"r²SCAN": 0.11}}, {"form": "G", "W": {"height_A": 1.37, "neighbours_A": {"Mo": [2.67, 2.71, 2.71, 2.72, 2.73, 2.75, 2.81, 3.09, 3.1, 3.12, 3.16, 3.17]}, "next_atom_beyond_those_A": 3.8, "Voronoi_volume_A3": 17.5, "from_the_nearest_Mo_site_A": 0.04, "Bader_charge_e": -0.12}, "emptiest_Mo_site_before_it_was_emptied": {"height_A": 2.61, "neighbours_A": {"Mo": [2.71, 2.71, 2.72, 2.73, 2.73, 2.73, 2.73, 2.76, 3.14, 3.14, 3.14, 3.14, 3.15, 3.19]}, "next_atom_beyond_those_A": 4.44, "Voronoi_volume_A3": 15.6}, "nearest_atom_to_that_site_now_A": 2.66, "W_to_that_A": 2.68, "over_the_lowest_form_eV": {"r²SCAN": 0.57}}], "lowest_form_over_the_lowest_state_of_W_here_eV": {"r²SCAN": 2.69, "PBEsol": 2.68, "RPBE": 2.46}, "main_hops": [{"hop": 1, "between_forms": ["D", "F"], "atoms_that_move_A": [["W", 2.64]], "W_at_the_top": {"height_A": 1.3, "neighbours_A": {"Mo": [2.64, 2.65, 2.66, 2.78, 2.78, 2.81, 3.05, 3.12, 3.12]}, "next_atom_beyond_those_A": 3.59, "Voronoi_volume_A3": 19.2, "Bader_charge_e": -0.07}, "top_over_its_two_ends_eV": {"r²SCAN": [1.23, 1.22]}, "top_over_the_lowest_form_eV": {"r²SCAN": 1.33}}, {"hop": 2, "between_forms": ["C", "G"], "atoms_that_move_A": [["W", 2.65]], "W_at_the_top": {"height_A": 1.79, "neighbours_A": {"Mo": [2.65, 2.67, 2.68, 2.69, 2.71, 2.73]}, "next_atom_beyond_those_A": 3.15, "Voronoi_volume_A3": 19.2, "Bader_charge_e": -0.05}, "top_over_its_two_ends_eV": {"r²SCAN": [1.54, 1.04]}, "top_over_the_lowest_form_eV": {"r²SCAN": 1.61}}], "lowest_route_along_[1-10]": {"hops_in_a_repeat": 14, "repeat_A": {"[1-10]": 4.46, "[11-1]": 0.0}, "highest_hop": 2, "migration_barrier_eV": {"r²SCAN": 1.61, "PBEsol": 1.47, "RPBE": 1.43}}, "lowest_route_along_[11-1]": {"hops_in_a_repeat": 5, "repeat_A": {"[1-10]": 0.0, "[11-1]": 2.73}, "highest_hop": 1, "migration_barrier_eV": {"r²SCAN": 1.33, "PBEsol": 1.24, "RPBE": 1.19}}}, {"defect": "W as an interstitial, or on a site beside an interstitial Mo atom", "not_calculated": "The learned potential put this defect's forms, and any routes that it found, over 1 eV above another's."}], "result": {"in the perfect crystal": {"carried_in_r²SCAN_by": "W in place of Mo, with one Mo vacancy", "activation_energy_eV": {"r²SCAN": 4.71, "PBEsol": 4.47, "RPBE": 4.21}}, "along [1-10]": {"carried_in_r²SCAN_by": "W in place of Mo, with one Mo vacancy", "activation_energy_eV": {"r²SCAN": 4.3, "PBEsol": 4.15, "RPBE": 3.88}}, "along [11-1]": {"carried_in_r²SCAN_by": "W in place of Mo, with one Mo vacancy", "activation_energy_eV": {"r²SCAN": 4.03, "PBEsol": 3.92, "RPBE": 3.65}}, "segregation_energy_eV_negative_if_bound": {"r²SCAN": 0.01, "PBEsol": 0.01, "RPBE": 0.0}, "easiest_top_over_the_lowest_state_in_the_perfect_crystal_eV": {"r²SCAN": 4.03, "PBEsol": 3.92, "RPBE": 3.65}, "easiest_direction_less_the_perfect_crystal_eV": {"r²SCAN": -0.69, "PBEsol": -0.55, "RPBE": -0.56}, "agreement": "The methods agree on the sign. In r²SCAN, PBEsol and RPBE the activation energy is lower along the boundary. They span 0.14 eV, or 20% of the largest.", "with_the_segregation_energy_counted": {"about": "That difference plus the segregation energy is the change in the activation energy of the flux of W, while it's dilute and in equilibrium with the perfect crystal. A strongly bound one soon fills its sites, and then gains less.", "easiest_direction_less_the_perfect_crystal_eV": {"r²SCAN": -0.68, "PBEsol": -0.55, "RPBE": -0.56}, "agreement": "The methods agree on the sign. In r²SCAN, PBEsol and RPBE that flux has a lower activation energy along the boundary. They span 0.13 eV, or 19% of the largest."}, "log10_rates": {"about": "The common logarithm of (kT/h) exp(−E/kT), per second, with that activation energy as E. The prefactor is assumed, and entropies and correlation are left out, so it may be off by a few powers of ten.", "at_100_C": {"easiest direction": {"r²SCAN": -41.5, "PBEsol": -40.1, "RPBE": -36.4, "spread": 5.1}, "perfect crystal": {"r²SCAN": -50.7, "PBEsol": -47.5, "RPBE": -44.0, "spread": 6.7}}, "at_400_C": {"easiest direction": {"r²SCAN": -17.0, "PBEsol": -16.2, "RPBE": -14.2, "spread": 2.8}, "perfect crystal": {"r²SCAN": -22.1, "PBEsol": -20.3, "RPBE": -18.4, "spread": 3.7}}}}, "structures": {"of": "W in place of Mo, with one Mo vacancy, at the boundary, relaxed in r²SCAN", "cell_A": [[8.9117, 0.0, 0.0], [4.4559, 8.186, 0.0], [0.0, 0.0, 25.8702]], "boundary_at_z_A": 12.94, "symbols": "Mo Mo Mo Mo Mo Mo Mo Mo Mo Mo Mo Mo Mo Mo Mo Mo Mo Mo Mo Mo Mo Mo Mo Mo Mo Mo Mo Mo Mo Mo Mo Mo Mo Mo Mo Mo Mo Mo Mo Mo Mo Mo Mo Mo Mo Mo Mo Mo Mo Mo Mo Mo Mo Mo Mo Mo Mo Mo Mo Mo Mo Mo Mo Mo Mo Mo Mo Mo Mo Mo Mo Mo Mo Mo Mo Mo Mo Mo Mo Mo Mo Mo Mo Mo Mo Mo Mo Mo Mo Mo Mo Mo Mo Mo Mo Mo Mo Mo Mo Mo Mo Mo Mo Mo Mo Mo Mo Mo Mo Mo Mo Mo Mo Mo Mo Mo Mo Mo W", "lowest_form_A": [[2.23, 0.47, 0.0], [0.0, 2.27, 1.36], [0.0, 2.27, 24.51], [6.68, 0.47, 0.0], [4.46, 2.27, 1.36], [4.46, 2.27, 24.51], [6.68, 3.2, 0.0], [4.46, 5.0, 1.36], [4.46, 5.0, 24.51], [6.68, 5.92, 0.0], [4.46, 7.73, 1.36], [4.46, 7.73, 24.51], [11.14, 3.2, 0.0], [8.91, 5.0, 1.36], [8.91, 5.0, 24.51], [11.14, 5.92, 0.0], [8.91, 7.73, 1.36], [8.91, 7.73, 24.51], [2.23, 1.37, 2.62], [-0.0, 0.45, 3.91], [2.22, 2.27, 5.19], [-0.0, 1.37, 6.47], [2.23, 0.47, 7.78], [2.21, 1.35, 10.35], [2.23, 2.26, 12.91], [-0.01, 0.46, 14.14], [2.21, 1.36, 15.53], [-0.01, 2.27, 16.79], [2.22, 0.46, 18.09], [-0.0, 1.36, 19.39], [2.22, 2.27, 20.68], [-0.0, 0.45, 21.96], [2.23, 1.37, 23.25], [6.68, 1.37, 2.62], [4.46, 0.45, 3.91], [6.68, 2.28, 5.19], [4.45, 1.37, 6.49], [6.68, 0.47, 7.78], [4.45, 2.28, 9.06], [6.69, 1.35, 10.35], [4.45, 0.45, 11.56], [6.66, 2.26, 12.91], [4.45, 0.45, 14.27], [6.69, 1.36, 15.53], [4.45, 2.28, 16.81], [6.68, 0.46, 18.09], [4.45, 1.37, 19.39], [6.68, 2.27, 20.68], [4.45, 0.45, 21.97], [6.68, 1.37, 23.25], [6.68, 4.1, 2.62], [4.45, 3.18, 3.91], [6.68, 5.01, 5.19], [4.45, 4.1, 6.49], [6.68, 3.19, 7.77], [4.45, 5.01, 9.05], [6.68, 4.08, 10.33], [4.45, 3.22, 11.59], [6.67, 5.0, 12.93], [4.45, 3.17, 14.29], [6.68, 4.09, 15.54], [4.45, 5.01, 16.82], [6.68, 3.19, 18.1], [4.45, 4.09, 19.39], [6.68, 5.0, 20.68], [4.45, 3.18, 21.97], [6.68, 4.1, 23.25], [6.68, 6.83, 2.62], [4.45, 5.91, 3.9], [6.68, 7.73, 5.19], [4.45, 6.83, 6.49], [6.68, 5.92, 7.77], [4.45, 7.75, 9.07], [6.65, 6.82, 10.34], [4.45, 5.97, 11.57], [6.67, 7.72, 12.93], [4.45, 5.91, 14.27], [6.67, 6.82, 15.52], [4.45, 7.74, 16.79], [6.68, 5.92, 18.1], [4.45, 6.83, 19.39], [6.68, 7.73, 20.68], [4.45, 5.9, 21.96], [6.68, 6.83, 23.25], [11.14, 4.1, 2.62], [8.91, 3.18, 3.9], [11.14, 5.01, 5.19], [8.91, 4.09, 6.49], [11.13, 3.19, 7.77], [8.91, 5.02, 9.06], [11.13, 4.08, 10.33], [8.9, 3.15, 11.59], [11.13, 5.0, 12.93], [8.9, 3.19, 14.27], [11.13, 4.09, 15.54], [8.91, 5.02, 16.82], [11.13, 3.19, 18.1], [8.91, 4.09, 19.38], [11.14, 5.0, 20.68], [8.91, 3.18, 21.96], [11.14, 4.1, 23.25], [11.14, 6.83, 2.62], [8.91, 5.9, 3.91], [11.14, 7.73, 5.19], [8.91, 6.82, 6.48], [11.13, 5.92, 7.77], [8.91, 7.73, 9.06], [11.16, 6.82, 10.34], [8.9, 5.89, 11.59], [11.14, 7.72, 12.93], [8.9, 5.93, 14.28], [11.14, 6.82, 15.52], [8.91, 7.74, 16.82], [11.14, 5.92, 18.1], [8.91, 6.82, 19.39], [11.14, 7.73, 20.68], [8.91, 5.9, 21.96], [11.14, 6.83, 23.25], [-0.0, 2.26, 9.09]], "top_of_the_easiest_route_A": [[2.23, 0.47, 0.0], [0.0, 2.27, 1.36], [0.0, 2.27, 24.51], [6.68, 0.47, 0.0], [4.46, 2.27, 1.36], [4.46, 2.27, 24.51], [6.68, 3.2, 0.0], [4.46, 5.0, 1.36], [4.46, 5.0, 24.51], [6.68, 5.92, 0.0], [4.46, 7.73, 1.36], [4.46, 7.73, 24.51], [11.14, 3.2, 0.0], [8.91, 5.0, 1.36], [8.91, 5.0, 24.51], [11.14, 5.92, 0.0], [8.91, 7.73, 1.36], [8.91, 7.73, 24.51], [2.23, 1.37, 2.62], [-0.0, 0.43, 3.9], [2.22, 2.25, 5.18], [-0.0, 1.35, 6.48], [2.23, 0.43, 7.76], [-0.0, 2.21, 9.0], [2.26, 1.32, 10.32], [2.29, 2.3, 12.96], [-0.01, 0.51, 14.15], [2.2, 1.4, 15.53], [-0.01, 2.31, 16.79], [2.22, 0.49, 18.09], [-0.0, 1.39, 19.39], [2.22, 2.29, 20.68], [-0.0, 0.46, 21.96], [2.23, 1.38, 23.25], [6.68, 1.37, 2.62], [4.45, 0.43, 3.91], [6.68, 2.26, 5.18], [4.45, 1.33, 6.48], [6.67, 0.43, 7.76], [4.45, 2.25, 9.04], [6.64, 1.32, 10.32], [4.45, 0.4, 11.6], [6.6, 2.3, 12.96], [4.45, 0.5, 14.29], [6.69, 1.4, 15.53], [4.45, 2.32, 16.82], [6.68, 0.49, 18.09], [4.45, 1.39, 19.39], [6.68, 2.29, 20.68], [4.45, 0.46, 21.97], [6.68, 1.38, 23.25], [6.68, 4.09, 2.62], [4.45, 3.16, 3.9], [6.68, 4.99, 5.19], [4.45, 4.07, 6.49], [6.67, 3.16, 7.76], [4.45, 4.99, 9.05], [6.7, 4.03, 10.35], [4.45, 3.21, 11.57], [6.67, 5.01, 12.91], [4.45, 3.22, 14.29], [6.68, 4.13, 15.54], [4.45, 5.05, 16.82], [6.68, 3.22, 18.1], [4.45, 4.12, 19.39], [6.68, 5.02, 20.68], [4.45, 3.19, 21.97], [6.68, 4.11, 23.25], [6.68, 6.82, 2.62], [4.45, 5.89, 3.9], [6.68, 7.71, 5.19], [4.45, 6.81, 6.5], [6.68, 5.88, 7.77], [4.45, 7.73, 9.1], [6.66, 6.78, 10.33], [4.45, 5.91, 11.56], [6.62, 7.77, 12.9], [4.45, 5.95, 14.28], [6.67, 6.86, 15.5], [4.45, 7.77, 16.8], [6.68, 5.95, 18.1], [4.45, 6.85, 19.39], [6.68, 7.75, 20.68], [4.45, 5.92, 21.96], [6.68, 6.84, 23.25], [11.14, 4.09, 2.62], [8.91, 3.17, 3.91], [11.14, 4.99, 5.19], [8.91, 4.08, 6.48], [11.15, 3.16, 7.76], [8.91, 4.94, 9.1], [11.11, 4.03, 10.35], [11.14, 5.01, 12.91], [8.9, 3.27, 14.25], [11.12, 4.13, 15.54], [8.9, 5.06, 16.8], [11.13, 3.22, 18.1], [8.91, 4.12, 19.38], [11.14, 5.02, 20.68], [8.91, 3.19, 21.96], [11.14, 4.11, 23.25], [11.14, 6.82, 2.62], [8.91, 5.89, 3.9], [11.14, 7.71, 5.19], [8.91, 6.79, 6.49], [11.14, 5.89, 7.77], [8.91, 7.68, 9.06], [11.15, 6.78, 10.33], [8.9, 5.83, 11.59], [11.19, 7.77, 12.9], [8.9, 6.01, 14.26], [11.14, 6.87, 15.5], [8.9, 7.78, 16.82], [11.14, 5.95, 18.1], [8.91, 6.85, 19.39], [11.14, 7.75, 20.68], [8.91, 5.92, 21.96], [11.14, 6.84, 23.26], [-0.01, 2.24, 11.64]]}, "run_times": ["search for forms and paths on the learned potential PET-MAD, 13 runs (119 to 129 atoms): 3 to 3,818 s each on 8 vCPUs (AMD EPYC, Intel Xeon).", "search for forms and paths on the learned potential PET-MAD, 2 runs (119 to 121 atoms): 802 to 4,704 s each on 16 vCPUs (AMD EPYC).", "r²SCAN relaxations of forms, paths and saddles in the DFT code, 44 runs (119 to 128 atoms): 355 to 2,558 s each on 8 vCPUs (AMD EPYC, Intel Xeon).", "r²SCAN single point, with a search for lower electronic states, in the DFT code, 6 runs (120 to 128 atoms): 32 to 65 s each on one H100.", "PBEsol stresses of the perfect crystal, for its lattice, in the DFT code (1 atoms): 5 s on 16 vCPUs (AMD EPYC).", "PBEsol single point, with a search for lower electronic states, in the DFT code, 11 runs (119 to 128 atoms): 19 to 39 s each on one H100.", "RPBE stresses of the perfect crystal, for its lattice, in the DFT code (1 atoms): 4 s on 16 vCPUs (AMD EPYC).", "RPBE single point, with a search for lower electronic states, in the DFT code, 11 runs (119 to 128 atoms): 16 to 30 s each on one H100.", "r²SCAN single point, with a search for lower electronic states, in the DFT code, 10 runs (119 to 128 atoms): 265 to 1,446 s each on 16 vCPUs (AMD EPYC, Intel Xeon).", "r²SCAN single point, with a search for lower electronic states, in the DFT code (120 atoms): 39 s on one H200.", "PBEsol single point, with a search for lower electronic states, in the DFT code (128 atoms): 200 s on 16 vCPUs (AMD EPYC).", "RPBE single point, with a search for lower electronic states, in the DFT code (128 atoms): 136 s on 16 vCPUs (AMD EPYC)."]}